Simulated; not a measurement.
{"formula": "Y3Se4", "space_group": "C2/m", "property": "plasma frequency and Fermi velocity", "method": {"name": "r²SCAN+rVV10", "program": "The DFT code and BoltzTraP2 26.3.1", "known_error": "In our tests on 28 metals, its plasma frequencies missed the measured ones by 13% in the median and were mostly too high, most of all in the magnets Fe and FeSn, at 1.7 and 2.6 times the measured."}, "notes": ["BoltzTraP2 interpolated the bands from 861 irreducible k-points. The sums over the Fermi surface are at 300 K, without spin–orbit coupling. The plasma frequency is Drude's, unscreened. All electrons are taken to have one mean free path λ, which isn't calculated. Correlations that make electrons heavier are left out."], "caution": "The crystal's structure or ground state is in some doubt; see the notes after the results.", "structure": {"cell": {"a": 13.394, "b": 4.062, "c": 7.047, "beta": 101.04}, "sites": [["Y", "2a", 0, 0, 0], ["Y", "4i", 0.2457, 0, 0.7428], ["Se", "4i", 0.127, 0, 0.3686], ["Se", "4i", 0.3758, 0, 0.1244]], "relaxed_in": "r²SCAN+rVV10", "starting_structure": "a guess, made by putting other elements into another crystal's structure, and relaxing or resizing it with learned potentials"}, "values": {"plasma_frequency_eV": 3.22, "rms_fermi_velocity_1e5_m_per_s": 6.24, "resistivity_times_mean_free_path_1e-16_ohm_m2": 30.4, "lowest_plasma_frequency_eV": 2.79, "highest_plasma_frequency_eV": 3.77, "resistivity_times_mean_free_path_along_best_axis_1e-16_ohm_m2": 22.3, "resistivity_times_mean_free_path_along_worst_axis_1e-16_ohm_m2": 39.2}, "ground_state": {"method": "r²SCAN+rVV10", "program": "dft", "energy_above_hull_meV_per_atom": 0, "magnetic_order": "none"}, "notes_on_the_results": {"notes": ["The plasma frequency is 3.77 eV along b, 3.01 at 25° from [101] and 2.79 at 10° from [10−1], with a root mean square of 3.22. On their own k-mesh, these sums have 0.27 states per eV and atom at the Fermi level.", "The resistivity times λ is 22.3 × 10⁻¹⁶ Ω m² along b, 35.5 at 7° from [101] and 39.2 at 26° from c, with a harmonic mean of 30.4.", "The remaining notes are on the crystal's structure and ground state.", "Learned potentials relaxed some other structures of this formula and put them higher, and DFT didn't calculate them, so one may still be lower."]}, "run_times": {"this_property": ["r²SCAN+rVV10 single point with band energies, 5 runs (7 atoms, 240 k-points): from 11 s (bands at 282 k-points) to 16 s (bands at 320 k-points) on 16 vCPUs (AMD EPYC), summing to 68 s.", "BoltzTraP2, band interpolation and Boltzmann transport, 3 runs (7 atoms, 2 bands): from 2 s (282 irreducible k-points) to 3 s (861 irreducible k-points) on 4 vCPUs (AMD EPYC), summing to 8 s.", "Together these used 19 vCPU-minutes."]}}